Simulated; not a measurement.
{"formula": "ZrV6Sn6", "space_group": "P6/mmm", "property": "magnetic ground state among collinear orders", "method": {"name": "r²SCAN", "program": "dft", "known_error": "On metals of V to Ni other than oxides and halides in our tests, it told rightly whether a magnet has a net moment or is an antiferromagnet in 82 of 96, made strong magnets' net moments 14% too large on average, and gave moments to 13 of 22 that have no magnetic order. Its competing phases and elements may have used any of our builds. Put on one zero, their energies agreed within 0.13 meV per atom in nine of ten, but about one magnetic run in fifty ended in another state."}, "notes": ["The moments are spins alone, and a site's is that within a sphere whose radius is about 0.4 of its atom's shortest bond.", "The values with spin–orbit coupling rest on a further run, with no atom moved and the spins started along c. All the others leave it out.", "The polarisation is averaged over about 0.1 eV.", "Moments that are too large can reverse the polarisation's sign, as they do in iron.", "In our tests r²SCAN made most magnetic metals' net moments too large, a few by over half. A weak moment can be several times too large, and even a large one may not be real."], "caution": "Some of these results are doubtful; see the notes after them.", "structure": {"cell": {"a": 5.461, "c": 9.196}, "sites": [["Zr", "1a", 0, 0, 0], ["V", "6i", 0.5, 0, 0.2469], ["Sn", "2c", "1/3", "2/3", 0], ["Sn", "2d", "1/3", "2/3", 0.5], ["Sn", "2e", 0, 0, 0.3279]], "relaxed_in": "r²SCAN", "starting_structure": "a guess, made by putting other elements into another crystal's structure, and relaxing or resizing it with learned potentials"}, "values": {"magnetic_order": "ferrimagnetic", "kind_of_order_is_decided_in_this_method": true, "net_moment_μB_per_formula_unit": 0.8, "magnetisation_T": 0.039, "site_moments_μB": {"Zr": -0.08, "V": [0.88, -1.3]}, "spin_polarisation_at_fermi_level_percent": 10, "with_spin_orbit": {"sizes_of_spin_moments_μB": {"V": {"from": 0.88, "to": 1.3}}, "net_spin_moment_μB_per_formula_unit": 0.77}, "without_it_on_the_same_k_points": {"sizes_of_spin_moments_μB": {"V": {"from": 0.88, "to": 1.3}}, "net_spin_moment_μB_per_formula_unit": 0.77}, "list_of_orders": [{"order": "the ground state's order (spins opposed in 2/3 of the V–V pairs at 2.71 Å, none at 4.55 Å and 2/3 at 4.70 Å)", "energy_meV_per_magnetic_atom": -24}, {"order": "spins opposed in 2/3 of the V–V pairs at 2.71 Å, none at 4.55 Å and 1/3 at 4.70 Å", "energy_meV_per_magnetic_atom": -19.3}, {"order": "spins opposed in all of the V–V pairs at 2.71 Å, none at 4.55 Å and all at 4.70 Å (1.0 μB on only 2/3 of the V)", "energy_meV_per_magnetic_atom": -16.6}, {"order": "spins opposed in 2/3 of the V–V pairs at 2.71 Å, all at 4.55 Å and 2/3 at 4.70 Å (0.3 μB on V)", "energy_meV_per_magnetic_atom": -0.5}, {"order": "no moments", "energy_meV_per_magnetic_atom": 0}]}, "ground_state": {"method": "r²SCAN", "program": "dft", "energy_above_hull_meV_per_atom": 0}, "notes_on_the_results": {"notes": ["By their coarse meshes of k-points, the list's energies can be several meV off.", "Spins are opposed in 2/3 of the V–V pairs at 2.73 Å. Only some starts reach its moments, and DFT often gives such a metal moments that the real one lacks, so this one's may not be real.", "This is the lowest state found from 15 collinear starts. The list's distances and energies, per V, are from rougher runs with fewer k-points, on the structure relaxed from parallel spins. With the two compared states relaxed and with the full k-points, this state lies 28 meV per V below the state without moments.", "In its magnetic order, a distortion strains the crystal by up to 0.3%, which is averaged out in the structure that is given."]}}